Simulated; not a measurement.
{"formula": "Ba2Mn3Bi2O2", "space_group": "I4/mmm", "property": "band gap", "method": {"name": "HSE06, without phonons or spin–orbit coupling", "program": "dft", "known_error": "In our tests on 44 magnetic insulators of 3d metals, HSE06 missed the measured gap, mostly an edge of absorption, by 0.7 eV on average, and was usually too wide."}, "notes": ["Whether the gap is direct is judged in the zone of the magnetic cell, which is twice as large as the crystal's primitive cell and folds its bands.", "Spin–orbit coupling, which is left out, may narrow or close this gap.", "In our tests on 266 insulators with bismuth, it took 0.45 eV off the gap in the median, and up to 1.7.", "HSE06 can hold up moments and open a false gap in a compound that is really a metal, as many with one d electron or a mixed valence are.", "HSE06 with spin–orbit coupling isn't set up here for magnets.", "The remaining notes are on the crystal's structure and ground state.", "r²SCAN can give a metal moments that are too large, or that the real one lacks, and can choose the wrong order.", "r²SCAN's large moments on Mn made several metals' volumes over 5% too large in our tests."], "caution": "The crystal's structure or ground state is in some doubt; see the notes after the results.", "values": {"band_gap_eV": 0.85, "gap_type": "indirect", "least_direct_gap_eV": 0.91, "band_gap_with_spin_orbit_eV": null}, "structure": {"cell": {"a": 4.379, "c": 21.411}, "sites": [["Ba", "4e", 0, 0, 0.42], ["Mn", "2a", 0, 0, 0], ["Mn", "4d", 0, 0.5, 0.25], ["Bi", "4e", 0, 0, 0.1678], ["O", "4c", 0, 0.5, 0]], "relaxed_in": "r²SCAN", "starting_structure": "a guess, made by putting other elements into a known structure and scaling its cell"}, "ground_state": {"method": "r²SCAN", "program": "dft", "energy_above_hull_meV_per_atom": 34, "band_gap_eV": 0.0, "band_gap_with_spin_orbit_eV": 0.0, "magnetic_order": "antiferromagnetic"}, "notes_on_the_results": {"notes": ["The structure was relaxed as a metal's, since r²SCAN leaves it no gap.", "The remaining notes are on the crystal's structure and ground state.", "The ground state's bands, in r²SCAN, touch or overlap only slightly, and that functional can close a real gap."]}, "run_times": {"this_property": ["HSE06 single point with band energies, 2 runs (18 atoms, 36 k-points, bands at 4 k-points, spin-polarised): 37 to 38 s each on 32 vCPUs (AMD EPYC).", "PBEsol+U single point (18 atoms, 12 k-points, spin-polarised): 7 s on 4 vCPUs (AMD EPYC).", "HSE06 single point (18 atoms, 36 k-points, spin-polarised): 23 s on 32 vCPUs (AMD EPYC).", "Together these used 53 vCPU-minutes."]}}